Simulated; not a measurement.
{"material": "P-43m Cu₃TaS₄(110) on P6₃/mmc WS₂(0001)", "family": "junctions of semiconductors and insulators", "design": {"substrate": "WS2", "film": "Cu3TaS4", "fit": 1}, "method": "One abrupt interface between two stoichiometric slabs in vacuum, at 0 K, with the film strained to the substrate. Indices are on the axes of each space group's standard setting. Each crystal was relaxed beforehand in r²SCAN+rVV10 in VASP. The learned potential PET-MAD ranked its faces and endings, and with D3 chose the arrangement, and but for magnetic metals and some other magnets set the film's thinning and inner displacements and each slab's far face, which DFT holds as they are. r²SCAN+rVV10 in our DFT code (PAW, 480 eV, dipole correction) relaxed up to 6 Å on each side of the interface, and the same atoms of each slab alone, for up to three pairs of endings. The values are those of the pair with the highest work of separation less the cost of its two cuts, which is the potential's less what the bare slabs gain in DFT. Band edges are those of the unstrained bulk crystals in HSE06, plus any spin–orbit shift from r²SCAN in VASP, lined up by the atoms' potentials in each slab's middle, and followed to the interface along any field there.", "check_against_measurements": {"summary": "The valence offsets were compared with published measurements on 103 pairs, whatever face was measured, and the conduction offsets on 40, many of them derived from measured gaps. They were 0.91 and 0.93 eV off (root mean square). Half of the valence offsets were within 0.38 eV, but 19 missed by over 1 eV, and the worst by 3.9 eV. Sorted afterwards, those with a face that is said to be made neutral by a partly filled plane, or with a warning of a field, did no better than predicting no change, and those with a gap of over 6 eV were about 1.2 eV off. The work and the dipole are unchecked. About a fifth of the library was added after this comparison: most of its magnets, ordered alloys and semimetals, every crystal of over 24 atoms, and those with Pr, Nd or a noble gas.", "properties": {"valence offset": {"bar": "missed, with a mean error in a change of 0.92 eV, against a bar of 0.35 and 1.76 for predicting no change", "least_change_taken_as_resolved": "0.95 eV"}, "conduction offset": {"bar": "missed, with a mean error in a change of 0.70 eV, against a bar of 0.35 and 1.42 for predicting no change", "least_change_taken_as_resolved": "0.95 eV"}}}, "warnings": ["Nothing tests how far the two crystals would react in time, or whether this interface could be grown. Other faces, endings or oxygen contents can give very different values."], "caution": "Some of these results are doubtful; see the notes after them.", "substrate": {"formula": "WS2", "space_group": "P6_3/mmc", "lattice_lengths_A": [3.167, 3.167, 12.419], "face": "(0001)", "cells_in_the_ending": 1, "outer_planes_before_relaxing": "S, W at 1.6 Å", "on_the_relaxed_bare_face": "each element's outermost atom lies at a depth of 0.0 Å for S and 1.6 Å for W", "hse06_gap_eV": 1.5, "r2scan_rvv10_gap_without_spin_orbit_coupling_eV": 1.11, "spin_orbit_coupling_included": true, "bare_ionisation_energy_eV": 5.46, "bare_electron_affinity_eV": 3.95}, "film": {"formula": "Cu3TaS4", "space_group": "P-43m", "lattice_lengths_A": [5.448, 5.448, 5.448], "face": "(110)", "cells_in_the_ending": 1, "outer_planes_before_relaxing": "CuS, CuTaS₂ at 1.9 Å (the cut goes through a plane of Cu₂S₂, and leaves it partly filled, with CuS)", "on_the_relaxed_bare_face": "each element's outermost atom lies at a depth of 0.0 Å for S, 0.4 Å for Cu and 1.8 Å for Ta", "note": "The lattice lengths are the unstrained crystal's, and the bare levels the strained film's.", "hse06_gap_eV": 2.85, "r2scan_rvv10_gap_without_spin_orbit_coupling_eV": 2.06, "spin_orbit_coupling_included": true, "bare_ionisation_energy_eV": 5.57, "bare_electron_affinity_eV": 2.72}, "fit": "2 cells of Cu₃TaS₄(110) on 10 of WS₂(0001), with [001] along [1-100], in 86.9 Å² and 200 atoms; the film is strained by +2.8% and +0.7% in the plane and −1.3% along its normal", "values": {"valence_offset_eV": 0.34, "conduction_offset_eV": 1.68, "work_of_separation_J_per_m2": 0.38, "shortest_distance_across_A": 2.2, "interface_dipole_eV": 0.46, "alignment": "staggered (type II), with the lower conduction edge in WS₂ and the higher valence edge in Cu₃TaS₄"}, "standard_errors": {}, "definitions": {"valence_offset_eV": "The film's valence edge less the substrate's.", "conduction_offset_eV": "The film's conduction edge less the substrate's.", "work_of_separation_J_per_m2": "The energy to part the interface into two relaxed slabs, with the film still strained.", "shortest_distance_across_A": "The shortest distance between an atom of the substrate and one of the film.", "interface_dipole_eV": "How far joining raises the film's levels against the substrate's, from where a common vacuum level puts them."}, "search": ["the learned potential PET-MAD, with D3's dispersion, relaxed 32 placings, and has a work of separation of 0.48 J/m² for this one", "WS₂ ends, before relaxing and in one cell of its face, in S, W at 1.6 Å", "Cu₃TaS₄ ends, before relaxing and in one cell of its face, in CuS, CuTaS₂ at 1.9 Å (the cut goes through a plane of Cu₂S₂, and leaves it partly filled, with CuS)"], "other_endings": [], "bonding": "shortest distance across 2.20 Å (Cu–S, the film's atom first); contacts within 1.17 times their covalent radii and 0.7 Å of both atoms' shortest: Cu–S 2.3 per nm² at 2.20–2.35 Å", "structure": {"cell_A": [[0.0, 5.486, 0.0], [-15.837, 0.0, 0.0], [0.0, 0.0, 57.6]], "symbols": "S W S S W S S W S S W S S W S S W S S W S S W S S W S S W S S W S S W S S W S S W S S W S S W S S W S S W S S W S S W S S W S S W S S W S S W S S W S S W S S W S S W S S W S S W S S W S S W S S W S S W S S W S S W S S W S S W S S W S S W S Cu S Cu Ta S S S Cu Cu S Cu Ta S S S Cu Cu S Cu Ta S S S Cu Cu S Cu Ta S S S Cu Cu S Cu Ta S S S Cu Cu S Cu Ta S S S Cu Cu S Cu Ta S S S Cu Cu S Cu Ta S S S Cu Cu S Cu Ta S S S Cu Cu S Cu Ta S S S Cu", "substrate_atoms": 120, "positions_from_the_learned_potential_A": [[-11.08, 0.91, 7.28], [-12.67, 1.83, 8.84], [-11.09, 0.91, 10.4], [-12.67, 1.83, 13.45], [-11.09, 0.91, 15.01], [-12.67, 1.83, 16.58], [-11.09, 0.91, 19.66], [-12.67, 1.83, 21.22], [-11.09, 0.91, 22.79], [-12.67, 1.83, 25.81], [-11.08, 0.91, 27.37], [-12.66, 1.83, 28.95], [-12.67, 3.66, 7.28], [-14.25, 4.57, 8.84], [-12.67, 3.66, 10.4], [-14.25, 4.57, 13.45], [-12.67, 3.66, 15.01], [-14.25, 4.57, 16.58], [-12.67, 3.66, 19.66], [-14.25, 4.57, 21.22], [-12.67, 3.66, 22.79], [-14.26, 4.56, 25.84], [-12.65, 3.65, 27.38], [-14.22, 4.58, 28.94], [-7.92, 0.91, 7.28], [-9.5, 1.83, 8.84], [-7.92, 0.91, 10.4], [-9.5, 1.83, 13.45], [-7.92, 0.91, 15.01], [-9.5, 1.83, 16.58], [-7.92, 0.91, 19.66], [-9.5, 1.83, 21.22], [-7.92, 0.91, 22.79], [-9.5, 1.83, 25.8], [-7.92, 0.92, 27.37], [-9.5, 1.83, 28.94], [-9.5, 3.66, 7.28], [-11.09, 4.57, 8.84], [-9.5, 3.66, 10.4], [-11.09, 4.57, 13.45], [-9.5, 3.66, 15.01], [-11.09, 4.57, 16.58], [-9.5, 3.66, 19.66], [-11.09, 4.57, 21.22], [-9.5, 3.66, 22.79], [-11.08, 4.57, 25.81], [-9.5, 3.65, 27.37], [-11.07, 4.57, 28.94], [-4.75, 0.91, 7.28], [-6.34, 1.83, 8.84], [-4.75, 0.91, 10.4], [-6.33, 1.83, 13.45], [-4.75, 0.91, 15.01], [-6.33, 1.83, 16.58], [-4.75, 0.91, 19.66], [-6.33, 1.83, 21.22], [-4.75, 0.91, 22.79], [-6.3, 1.82, 25.85], [-4.75, 0.91, 27.45], [-6.35, 1.81, 28.96], [-6.33, 3.66, 7.28], [-7.92, 4.57, 8.84], [-6.33, 3.66, 10.4], [-7.92, 4.57, 13.45], [-6.33, 3.66, 15.01], [-7.92, 4.57, 16.58], [-6.33, 3.66, 19.66], [-7.92, 4.57, 21.22], [-6.33, 3.66, 22.79], [-7.9, 4.56, 25.82], [-6.34, 3.65, 27.42], [-7.95, 4.6, 28.93], [-1.58, 0.91, 7.28], [-3.17, 1.83, 8.84], [-1.58, 0.91, 10.4], [-3.17, 1.83, 13.45], [-1.58, 0.91, 15.01], [-3.17, 1.83, 16.58], [-1.58, 0.91, 19.66], [-3.17, 1.83, 21.22], [-1.58, 0.91, 22.79], [-3.17, 1.83, 25.89], [-1.59, 0.9, 27.43], [-3.16, 1.81, 29.02], [-3.17, 3.66, 7.28], [-4.75, 4.57, 8.84], [-3.17, 3.66, 10.4], [-4.75, 4.57, 13.45], [-3.17, 3.66, 15.01], [-4.75, 4.57, 16.58], [-3.17, 3.66, 19.66], [-4.75, 4.57, 21.22], [-3.17, 3.66, 22.79], [-4.74, 4.56, 25.9], [-3.17, 3.64, 27.48], [-4.81, 4.56, 29.06], [-14.25, 0.91, 7.28], [-0.0, 1.83, 8.84], [-14.25, 0.91, 10.4], [-0.0, 1.83, 13.45], [-14.25, 0.91, 15.01], [-0.0, 1.83, 16.58], [-14.25, 0.91, 19.66], [-0.0, 1.83, 21.22], [-14.25, 0.91, 22.79], [-0.02, 1.82, 25.84], [-14.24, 0.92, 27.38], [-15.81, 1.8, 28.94], [-15.84, 3.66, 7.28], [-1.58, 4.57, 8.84], [-15.84, 3.66, 10.4], [-1.58, 4.57, 13.45], [-0.0, 3.66, 15.01], [-1.58, 4.57, 16.58], [-0.0, 3.66, 19.66], [-1.58, 4.57, 21.22], [-0.0, 3.66, 22.79], [-1.61, 4.55, 25.88], [-0.01, 3.64, 27.42], [-1.57, 4.56, 29.0], [-5.55, 4.41, 49.91], [-7.35, 3.21, 50.32], [-7.6, 1.9, 48.41], [-7.67, 4.65, 48.51], [-5.72, 0.49, 48.36], [-9.48, 0.54, 48.47], [-7.71, 3.35, 46.6], [-9.66, 4.69, 46.59], [-5.74, 4.58, 46.52], [-11.63, 3.33, 46.54], [-11.63, 1.92, 44.67], [-11.63, 4.67, 44.66], [-9.74, 0.5, 44.66], [-5.59, 0.52, 44.67], [-11.62, 3.33, 42.78], [-5.68, 4.64, 42.76], [-9.64, 4.64, 42.76], [-7.66, 3.34, 42.74], [-7.67, 1.92, 40.86], [-7.67, 4.67, 40.86], [-5.78, 0.5, 40.86], [-9.55, 0.52, 40.86], [-7.66, 3.33, 38.98], [-9.64, 4.64, 38.96], [-5.68, 4.64, 38.96], [-11.62, 3.34, 38.94], [-11.63, 1.92, 37.06], [-11.63, 4.67, 37.06], [-9.74, 0.5, 37.06], [-5.59, 0.52, 37.06], [-11.59, 3.34, 35.18], [-5.65, 4.63, 35.13], [-9.59, 4.65, 35.16], [-7.6, 3.34, 35.16], [-7.53, 1.82, 33.41], [-7.62, 4.57, 33.21], [-5.67, 0.37, 33.11], [-9.42, 0.48, 33.28], [-7.52, 3.08, 31.49], [-5.79, 4.56, 31.2], [-13.47, 4.41, 49.91], [-15.26, 3.21, 50.32], [-15.52, 1.9, 48.41], [-15.59, 4.65, 48.51], [-13.64, 0.49, 48.36], [-1.56, 0.54, 48.47], [-15.63, 3.35, 46.6], [-1.74, 4.69, 46.59], [-13.65, 4.58, 46.52], [-3.71, 3.33, 46.54], [-3.71, 1.92, 44.67], [-3.71, 4.67, 44.66], [-1.82, 0.5, 44.66], [-13.51, 0.52, 44.67], [-3.7, 3.33, 42.78], [-13.6, 4.64, 42.76], [-1.72, 4.64, 42.76], [-15.58, 3.34, 42.74], [-15.59, 1.92, 40.86], [-15.59, 4.67, 40.86], [-13.7, 0.5, 40.86], [-1.63, 0.52, 40.86], [-15.58, 3.33, 38.98], [-1.72, 4.64, 38.96], [-13.6, 4.64, 38.96], [-3.7, 3.34, 38.94], [-3.71, 1.92, 37.06], [-3.71, 4.67, 37.06], [-1.82, 0.5, 37.06], [-13.51, 0.52, 37.06], [-3.68, 3.31, 35.2], [-13.56, 4.64, 35.08], [-1.69, 4.56, 35.28], [-15.52, 3.32, 35.25], [-15.61, 1.85, 33.45], [-15.72, 4.61, 33.34], [-13.77, 0.38, 33.03], [-1.66, 0.52, 33.48], [-0.11, 3.16, 31.61], [-14.3, 4.65, 31.14]], "relaxed_positions_A": [[-11.08, 0.91, 7.28], [-12.67, 1.83, 8.84], [-11.09, 0.91, 10.4], [-12.67, 1.83, 13.45], [-11.09, 0.91, 15.01], [-12.67, 1.83, 16.58], [-11.09, 0.91, 19.66], [-12.67, 1.83, 21.22], [-11.09, 0.91, 22.79], [-12.67, 1.83, 25.82], [-11.09, 0.91, 27.38], [-12.66, 1.82, 28.96], [-12.67, 3.66, 7.28], [-14.25, 4.57, 8.84], [-12.67, 3.66, 10.4], [-14.25, 4.57, 13.45], [-12.67, 3.66, 15.01], [-14.25, 4.57, 16.58], [-12.67, 3.66, 19.66], [-14.25, 4.57, 21.22], [-12.67, 3.66, 22.79], [-14.27, 4.56, 25.86], [-12.65, 3.65, 27.39], [-14.21, 4.58, 28.96], [-7.92, 0.91, 7.28], [-9.5, 1.83, 8.84], [-7.92, 0.91, 10.4], [-9.5, 1.83, 13.45], [-7.92, 0.91, 15.01], [-9.5, 1.83, 16.58], [-7.92, 0.91, 19.66], [-9.5, 1.83, 21.22], [-7.92, 0.91, 22.79], [-9.5, 1.83, 25.81], [-7.93, 0.92, 27.37], [-9.51, 1.83, 28.95], [-9.5, 3.66, 7.28], [-11.09, 4.57, 8.84], [-9.5, 3.66, 10.4], [-11.09, 4.57, 13.45], [-9.5, 3.66, 15.01], [-11.09, 4.57, 16.58], [-9.5, 3.66, 19.66], [-11.09, 4.57, 21.22], [-9.5, 3.66, 22.79], [-11.09, 4.57, 25.81], [-9.51, 3.66, 27.38], [-11.08, 4.57, 28.95], [-4.75, 0.91, 7.28], [-6.34, 1.83, 8.84], [-4.75, 0.91, 10.4], [-6.33, 1.83, 13.45], [-4.75, 0.91, 15.01], [-6.33, 1.83, 16.58], [-4.75, 0.91, 19.66], [-6.33, 1.83, 21.22], [-4.75, 0.91, 22.79], [-6.3, 1.82, 25.85], [-4.76, 0.91, 27.46], [-6.36, 1.81, 28.97], [-6.33, 3.66, 7.28], [-7.92, 4.57, 8.84], [-6.33, 3.66, 10.4], [-7.92, 4.57, 13.45], [-6.33, 3.66, 15.01], [-7.92, 4.57, 16.58], [-6.33, 3.66, 19.66], [-7.92, 4.57, 21.22], [-6.33, 3.66, 22.79], [-7.91, 4.56, 25.82], [-6.35, 3.65, 27.43], [-7.96, 4.6, 28.93], [-1.58, 0.91, 7.28], [-3.17, 1.83, 8.84], [-1.58, 0.91, 10.4], [-3.17, 1.83, 13.45], [-1.58, 0.91, 15.01], [-3.17, 1.83, 16.58], [-1.58, 0.91, 19.66], [-3.17, 1.83, 21.22], [-1.58, 0.91, 22.79], [-3.17, 1.84, 25.91], [-1.59, 0.9, 27.45], [-3.17, 1.8, 29.04], [-3.17, 3.66, 7.28], [-4.75, 4.57, 8.84], [-3.17, 3.66, 10.4], [-4.75, 4.57, 13.45], [-3.17, 3.66, 15.01], [-4.75, 4.57, 16.58], [-3.17, 3.66, 19.66], [-4.75, 4.57, 21.22], [-3.17, 3.66, 22.79], [-4.74, 4.56, 25.92], [-3.18, 3.65, 27.5], [-4.82, 4.56, 29.08], [-14.25, 0.91, 7.28], [-0.0, 1.83, 8.84], [-14.25, 0.91, 10.4], [0.0, 1.83, 13.45], [-14.25, 0.91, 15.01], [0.0, 1.83, 16.58], [-14.25, 0.91, 19.66], [0.0, 1.83, 21.22], [-14.25, 0.91, 22.79], [-0.03, 1.82, 25.86], [-14.24, 0.92, 27.39], [-15.81, 1.79, 28.96], [-15.84, 3.66, 7.28], [-1.58, 4.57, 8.84], [-15.84, 3.66, 10.4], [-1.58, 4.57, 13.45], [0.0, 3.66, 15.01], [-1.58, 4.57, 16.58], [0.0, 3.66, 19.66], [-1.58, 4.57, 21.22], [0.0, 3.66, 22.79], [-1.61, 4.55, 25.9], [-0.01, 3.64, 27.44], [-1.57, 4.57, 29.02], [-5.55, 4.4, 49.94], [-7.34, 3.2, 50.36], [-7.59, 1.89, 48.44], [-7.67, 4.64, 48.54], [-5.72, 0.48, 48.4], [-9.48, 0.53, 48.51], [-7.71, 3.34, 46.63], [-9.66, 4.68, 46.62], [-5.73, 4.57, 46.55], [-11.63, 3.32, 46.57], [-11.63, 1.91, 44.7], [-11.62, 4.66, 44.69], [-9.74, 0.49, 44.7], [-5.59, 0.51, 44.7], [-11.61, 3.32, 42.81], [-5.68, 4.63, 42.79], [-9.63, 4.63, 42.79], [-7.65, 3.33, 42.78], [-7.67, 1.91, 40.9], [-7.66, 4.66, 40.89], [-5.78, 0.49, 40.89], [-9.55, 0.51, 40.9], [-7.65, 3.32, 39.01], [-9.64, 4.63, 38.99], [-5.68, 4.63, 38.99], [-11.61, 3.33, 38.97], [-11.63, 1.91, 37.09], [-11.62, 4.66, 37.09], [-9.74, 0.49, 37.09], [-5.59, 0.51, 37.09], [-11.59, 3.33, 35.2], [-5.64, 4.61, 35.16], [-9.59, 4.65, 35.19], [-7.6, 3.33, 35.19], [-7.53, 1.83, 33.41], [-7.61, 4.58, 33.25], [-5.66, 0.38, 33.16], [-9.42, 0.48, 33.29], [-7.48, 3.11, 31.51], [-5.72, 4.56, 31.25], [-13.46, 4.4, 49.94], [-15.26, 3.2, 50.36], [-15.51, 1.89, 48.44], [-15.58, 4.64, 48.54], [-13.63, 0.48, 48.4], [-1.56, 0.53, 48.51], [-15.62, 3.34, 46.63], [-1.74, 4.68, 46.62], [-13.65, 4.57, 46.55], [-3.71, 3.32, 46.57], [-3.71, 1.91, 44.7], [-3.7, 4.66, 44.69], [-1.82, 0.49, 44.7], [-13.51, 0.51, 44.7], [-3.69, 3.32, 42.81], [-13.6, 4.63, 42.79], [-1.72, 4.63, 42.79], [-15.57, 3.33, 42.78], [-15.58, 1.91, 40.9], [-15.58, 4.66, 40.89], [-13.7, 0.49, 40.89], [-1.63, 0.51, 40.9], [-15.57, 3.32, 39.01], [-1.72, 4.63, 38.99], [-13.59, 4.63, 38.99], [-3.69, 3.33, 38.97], [-3.71, 1.91, 37.09], [-3.7, 4.66, 37.09], [-1.82, 0.49, 37.09], [-13.51, 0.51, 37.09], [-3.68, 3.3, 35.22], [-13.56, 4.62, 35.11], [-1.71, 4.58, 35.29], [-15.53, 3.32, 35.28], [-15.62, 1.86, 33.47], [-15.71, 4.62, 33.37], [-13.76, 0.39, 33.06], [-1.67, 0.52, 33.48], [-0.09, 3.18, 31.62], [-14.26, 4.65, 31.16]], "largest_force_eV_per_A": 0.025}, "notes_on_the_results": {"warnings": ["Cu₃TaS₄'s bare levels, and so the dipole, are those of its partly filled plane, and may be far from a real surface's. So may the line-up, where the crystals hardly bond."]}, "run_times": ["structure search with the learned potential PET-MAD and D3 (200 atoms): 369 s on 16 vCPUs (AMD EPYC).", "r²SCAN+rVV10 potentials and edges of a bulk crystal in our DFT code, 2 runs (6 to 8 atoms): 7 to 9 s each on 16 vCPUs (AMD EPYC).", "HSE06 band edges of a bulk crystal in our DFT code, 2 runs (6 to 8 atoms): 10 to 15 s each on 16 vCPUs (AMD EPYC).", "r²SCAN+rVV10 relaxation of a slab in our DFT code, 3 runs (80 to 200 atoms): 60 to 786 s each on 16 vCPUs (AMD EPYC, Intel Xeon).", "r²SCAN+rVV10 single point of a slab in our DFT code, 3 runs (80 to 200 atoms): 32 to 220 s each on 16 vCPUs (AMD EPYC)."]}